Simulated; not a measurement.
{"material": "Pnma Nb₂C(100) on P-3m1 MgAl₂C₂(10-11)", "family": "metals on semiconductors and insulators", "design": {"substrate": "MgAl2C2", "film": "Nb2C", "fit": 1}, "method": "One abrupt interface between two stoichiometric slabs in vacuum, at 0 K, with the film strained to the substrate. Indices are on the axes of each space group's standard setting. Each crystal was relaxed beforehand in r²SCAN+rVV10 in VASP. The learned potential PET-MAD ranked its faces and endings, and with D3 chose the arrangement, and but for magnetic metals and some other magnets set the film's thinning and inner displacements and each slab's far face, which DFT holds as they are. r²SCAN+rVV10 in our DFT code (PAW, 480 eV, dipole correction) relaxed up to 6 Å on each side of the interface, and the same atoms of each slab alone, for up to three pairs of endings. The values are those of the pair with the highest work of separation less the cost of its two cuts, which is the potential's less what the bare slabs gain in DFT. Band edges are those of the unstrained bulk crystals in HSE06, plus any spin–orbit shift from r²SCAN in VASP, lined up by the atoms' potentials in each slab's middle, and followed to the interface along any field there.", "check_against_measurements": {"summary": "The barriers were compared with published measurements on 249 pairs, whatever face was measured and with a pair's two barriers related by its measured gap, and were 0.45 eV off for electrons and 0.53 for holes (root mean square), with the largest misses on wide gaps. Their differences between two substrates under one metal beat predicting none, though for electrons only narrowly without the gaps of over 5 eV, but those between two metals on one substrate didn't: they were 0.44 eV off against 0.38, though 70% of those measured at 0.2 eV or more had the right sign. The works were compared with those of 62 pairs, mostly from liquid drops on ceramics or glass and then raised by 28% (the median by which the solid metals' calculated surface energies exceed their liquids' measured surface tensions), and were 0.76 J/m² too high on average, most of all on nitrides, SiC and diamond, and their differences were worse than predicting none (1.04 against 0.54 J/m²). The dipole is unchecked. Where two metals' barriers were calculated to differ by 0.65 eV or more, the measured difference was typically a third of that, so a ranking of metals is the calculation's, and may not hold in real contacts. The 25 electron barriers that were calculated at 0.6 eV or less, with 1.5 eV or more for holes, were 0.5 eV too low on average. About a fifth of the library was added after this comparison: most of its magnets, ordered alloys and semimetals, every crystal of over 24 atoms, and those with Pr, Nd or a noble gas. Eleven electron barriers with those metals, seven of them Cr's, were then 0.77 eV off, or 0.43 without Cr on BN, which was 2.2 eV too low. Three more were stopped unfinished.", "properties": {"electron barrier": {"bar": "missed, with an error in a change of substrate of 0.63 eV, against a bar of 0.40 and 1.31 for predicting no change", "least_change_taken_as_resolved": "0.65 eV"}, "hole barrier": {"bar": "missed, with an error in a change of substrate of 0.80 eV, against a bar of 0.40 and 1.71 for predicting no change", "least_change_taken_as_resolved": "0.8 eV"}}, "failed": {"a barrier's change between two metals on one substrate": "an error of 0.44 eV, against a bar of 0.40 and 0.38 for predicting no change", "work of separation": "an error in a change of 1.04 J/m², against a bar of 0.45 and 0.54 for predicting no change"}}, "known_limit": "Against measurements of liquid metals on crystals with a gap, this method's works of separation did worse than predicting no change. They are those of ideal, clean faces, and can be many times the measured ones, above all on diamond, SiC and nitrides.", "warnings": ["Nothing tests how far the two crystals would react in time, or whether this interface could be grown. Other faces, endings or oxygen contents can give very different values."], "caution": "Some of these results are doubtful; see the notes after them.", "substrate": {"formula": "MgAl2C2", "space_group": "P-3m1", "lattice_lengths_A": [3.366, 3.366, 5.76], "face": "(10-11)", "cells_in_the_ending": 1, "outer_planes_before_relaxing": "Al, MgC at 0.7 Å, C at 1.0 Å, Al at 1.6 Å", "on_the_relaxed_bare_face": "each element's outermost atom lies at a depth of 0.0 Å for Al, 0.4 Å for C and 0.6 Å for Mg", "hse06_gap_eV": 2.53, "r2scan_rvv10_gap_without_spin_orbit_coupling_eV": 2.13, "spin_orbit_coupling_included": false, "bare_ionisation_energy_eV": 4.1, "bare_electron_affinity_eV": 1.58}, "film": {"formula": "Nb2C", "space_group": "Pnma", "lattice_lengths_A": [10.951, 3.088, 4.964], "face": "(100)", "cells_in_the_ending": 1, "outer_planes_before_relaxing": "Nb, C at 0.9 Å, Nb at 1.7 Å, Nb at 2.7 Å", "on_the_relaxed_bare_face": "each element's outermost atom lies at a depth of 0.0 Å for Nb and 0.5 Å for C", "note": "The lattice lengths are the unstrained crystal's, and the bare levels the strained film's.", "bare_work_function_eV": 3.27}, "fit": "4 cells of Nb₂C(100) on 3 of MgAl₂C₂(10-11), with [02-1] along [1-10-1], in 65.2 Å² and 177 atoms; the film is strained by +4.5% and +1.7% in the plane and −2.6% along its normal", "values": {"electron_barrier_eV": 1.38, "hole_barrier_eV": 1.15, "work_of_separation_J_per_m2": 2.95, "shortest_distance_across_A": 1.98, "interface_dipole_eV": 0.32}, "standard_errors": {}, "definitions": {"electron_barrier_eV": "The substrate's conduction edge less the Fermi level.", "hole_barrier_eV": "The Fermi level less the substrate's valence edge.", "work_of_separation_J_per_m2": "The energy to part the interface into two relaxed slabs, with the film still strained.", "shortest_distance_across_A": "The shortest distance between an atom of the substrate and one of the film.", "interface_dipole_eV": "How far joining raises the film's levels against the substrate's, from where a common vacuum level puts them."}, "search": ["the learned potential PET-MAD, with D3's dispersion, relaxed 30 placings of 2 pairs of endings, and has a work of separation of 3.08 J/m² for this one", "MgAl₂C₂ ends, before relaxing and in one cell of its face, in Al, MgC at 0.7 Å, C at 1.0 Å, Al at 1.6 Å", "Nb₂C ends, before relaxing and in one cell of its face, in Nb, C at 0.9 Å, Nb at 1.7 Å, Nb at 2.7 Å"], "other_endings": ["in the same DFT with Nb₂C ending in another arrangement of the same planes, which ranks 0.19 J/m² behind: electron barrier 1.35 eV, hole barrier 1.17 eV, dipole +0.26 eV and work of separation 2.91 J/m², with a bare work function of 3.19 eV for Nb₂C and Nb–C nearest across (its joined cell's furthest atom, of Mg, moved 1.37 Å; less sure, for a rearranged joined cell)"], "bonding": "shortest distance across 1.98 Å (Nb–C, the film's atom first); contacts within 1.17 times their covalent radii and 0.7 Å of both atoms' shortest: Nb–C 9.2 per nm² at 1.98–2.62 Å, C–Al 3.1 per nm² at 2.08–2.22 Å, C–Mg 3.1 per nm² at 2.20–2.23 Å, Nb–Al 6.1 per nm² at 2.56–3.12 Å, Nb–Mg 3.1 per nm² at 2.88–3.01 Å", "structure": {"cell_A": [[-5.049, -6.456, 0.0], [5.049, -6.456, 0.0], [0.0, 0.0, 46.08]], "symbols": "Al C Mg C Al Al C Mg C Al Al C Mg C Al Al C Mg C Al Al C Mg C Al Al C Mg C Al Al C Mg C Al Al C Mg C Al Al C Mg C Al Al C Mg C Al Al C Mg C Al Al C Mg C Al Al C Mg C Al Al C Mg C Al Al C Mg C Al Al C Mg C Al Al C Mg C Al Al C Mg C Al Al C Mg C Al Al C Mg C Al Al C Mg C Al Nb C Nb Nb C Nb Nb C Nb Nb C Nb Nb C Nb Nb C Nb Nb C Nb Nb C Nb Nb C Nb Nb C Nb Nb C Nb Nb C Nb Nb C Nb Nb C Nb Nb C Nb Nb C Nb Nb C Nb Nb C Nb Nb C Nb Nb C Nb Nb C Nb Nb C Nb Nb C Nb Nb C Nb", "substrate_atoms": 105, "positions_from_the_learned_potential_A": [[-1.69, -4.19, 6.52], [-0.0, -3.28, 6.96], [3.37, -7.79, 7.1], [-1.68, -6.05, 7.34], [-0.0, -5.28, 8.05], [-0.0, -2.8, 8.92], [3.37, -8.41, 9.6], [-0.0, -0.13, 9.81], [0.0, -4.77, 9.98], [-1.68, -3.9, 10.6], [3.37, -7.94, 11.56], [0.0, -0.63, 12.22], [-0.0, -5.27, 12.38], [-1.68, -3.44, 12.55], [0.0, -2.59, 13.21], [-0.0, -0.17, 14.16], [0.0, -5.77, 14.82], [-1.68, -3.95, 14.98], [-0.0, -2.12, 15.15], [3.37, -7.73, 15.81], [-0.0, -5.31, 16.76], [-1.68, -4.46, 17.42], [-0.0, -2.63, 17.59], [3.37, -7.26, 17.75], [-1.7, -6.37, 18.35], [-1.7, -4.05, 19.42], [0.06, -3.16, 20.01], [3.55, -7.91, 19.92], [-1.7, -5.91, 20.32], [0.08, -5.13, 21.03], [0.16, -2.52, 21.92], [3.42, -8.07, 22.5], [-1.71, -6.59, 22.45], [-0.15, -4.53, 22.88], [-1.87, -3.57, 22.8], [1.68, -4.19, 6.52], [-1.68, -9.74, 6.96], [-3.36, -7.79, 7.1], [1.68, -6.05, 7.34], [3.36, -5.28, 8.05], [-1.68, -9.26, 8.92], [-3.37, -8.41, 9.6], [-1.68, -6.58, 9.81], [3.37, -4.77, 9.98], [1.68, -3.9, 10.6], [-3.37, -7.94, 11.56], [-1.68, -7.09, 12.22], [3.37, -5.27, 12.38], [1.68, -3.44, 12.55], [-1.68, -9.04, 13.21], [-1.68, -6.63, 14.16], [3.37, -5.77, 14.82], [1.68, -3.95, 14.98], [-1.68, -8.58, 15.15], [-3.37, -7.73, 15.81], [3.37, -5.31, 16.76], [1.68, -4.46, 17.42], [-1.68, -9.09, 17.59], [-3.37, -7.26, 17.75], [1.69, -6.43, 18.44], [1.8, -4.02, 19.41], [-1.71, -9.41, 19.91], [-3.3, -7.74, 20.03], [1.7, -6.17, 20.45], [3.42, -5.94, 21.6], [-1.7, -9.36, 21.91], [-3.22, -8.38, 22.79], [0.85, -6.44, 23.81], [3.5, -4.57, 23.01], [1.23, -3.55, 24.02], [-0.0, -10.64, 6.52], [1.68, -9.74, 6.96], [0.0, -7.79, 7.1], [-0.0, -12.51, 7.34], [-3.37, -5.28, 8.05], [1.68, -9.26, 8.92], [0.0, -8.41, 9.6], [1.68, -6.58, 9.81], [-3.37, -4.77, 9.98], [-0.0, -10.35, 10.6], [-0.0, -7.94, 11.56], [1.68, -7.09, 12.22], [-3.37, -5.27, 12.38], [-0.0, -9.9, 12.55], [1.68, -9.04, 13.21], [1.68, -6.63, 14.16], [-3.37, -5.77, 14.82], [-0.0, -10.41, 14.98], [1.68, -8.58, 15.15], [0.0, -7.73, 15.81], [-3.37, -5.31, 16.76], [0.0, -10.91, 17.42], [1.68, -9.09, 17.59], [-0.0, -7.26, 17.75], [0.01, -12.82, 18.38], [-0.12, -10.49, 19.46], [1.66, -9.57, 20.09], [-0.24, -7.78, 19.96], [-0.03, -12.44, 20.33], [-3.49, -5.06, 21.09], [1.59, -8.22, 21.68], [-0.11, -8.26, 22.69], [-4.18, -6.67, 23.77], [-3.27, -4.84, 23.06], [0.34, -10.04, 23.62], [0.97, -6.6, 39.56], [2.21, -8.21, 39.02], [3.5, -6.6, 38.17], [0.9, -8.22, 37.11], [-0.4, -6.6, 36.29], [3.41, -8.21, 35.47], [0.83, -6.61, 34.5], [-0.41, -1.75, 33.64], [3.38, -6.58, 32.79], [0.85, -8.2, 31.82], [2.11, -6.59, 30.97], [3.36, -8.21, 30.11], [0.89, -6.59, 29.15], [2.13, -8.21, 28.3], [3.43, -6.61, 27.53], [0.98, -8.21, 26.41], [-0.38, -6.62, 25.64], [3.47, -8.16, 24.86], [0.97, -3.37, 39.56], [2.21, -4.98, 39.02], [-1.55, -9.83, 38.17], [0.9, -4.99, 37.11], [-0.4, -3.37, 36.29], [3.41, -4.98, 35.47], [0.83, -3.38, 34.5], [-0.41, -11.43, 33.64], [-1.67, -9.81, 32.79], [0.85, -4.97, 31.82], [2.11, -3.36, 30.97], [3.36, -4.99, 30.11], [0.89, -3.37, 29.16], [2.14, -4.98, 28.3], [-1.62, -9.81, 27.48], [0.91, -4.99, 26.48], [-0.34, -3.33, 25.62], [3.43, -5.02, 24.95], [-4.08, -6.6, 39.56], [-2.84, -8.21, 39.02], [-1.55, -6.6, 38.17], [0.9, -1.76, 37.11], [4.65, -6.6, 36.29], [-1.64, -8.21, 35.47], [-4.22, -6.61, 34.5], [-0.41, -8.2, 33.64], [-1.67, -6.58, 32.79], [0.85, -1.75, 31.82], [-2.93, -6.59, 30.97], [-1.68, -8.21, 30.11], [-4.16, -6.6, 29.17], [-2.92, -8.22, 28.31], [-1.65, -6.61, 27.48], [0.92, -1.77, 26.47], [4.72, -6.63, 25.63], [-1.55, -8.21, 24.8], [0.97, -9.83, 39.56], [-2.84, -4.98, 39.02], [-1.55, -3.37, 38.17], [0.9, -11.45, 37.11], [-0.4, -9.83, 36.29], [-1.64, -4.98, 35.47], [0.83, -9.84, 34.5], [-0.41, -4.97, 33.64], [-1.67, -3.35, 32.79], [0.85, -11.43, 31.82], [2.11, -9.82, 30.97], [-1.68, -4.99, 30.11], [0.88, -9.81, 29.15], [-2.92, -4.99, 28.3], [-1.63, -3.38, 27.49], [0.9, -11.45, 26.47], [-0.32, -9.82, 25.59], [-1.62, -4.96, 24.93]], "relaxed_positions_A": [[-1.69, -4.19, 6.52], [-0.0, -3.28, 6.96], [3.37, -7.79, 7.1], [-1.68, -6.05, 7.34], [-0.0, -5.28, 8.05], [-0.0, -2.8, 8.92], [3.37, -8.41, 9.6], [-0.0, -0.13, 9.81], [0.0, -4.77, 9.98], [-1.68, -3.9, 10.6], [3.37, -7.94, 11.56], [0.0, -0.63, 12.22], [0.0, -5.27, 12.38], [-1.68, -3.44, 12.55], [0.0, -2.59, 13.21], [0.0, -0.17, 14.16], [0.0, -5.77, 14.82], [-1.68, -3.95, 14.98], [0.0, -2.12, 15.15], [3.37, -7.73, 15.81], [0.0, -5.31, 16.76], [-1.68, -4.46, 17.42], [0.0, -2.63, 17.59], [3.37, -7.26, 17.75], [-1.7, -6.37, 18.35], [-1.71, -4.04, 19.42], [0.07, -3.16, 20.02], [3.58, -7.9, 19.93], [-1.71, -5.91, 20.32], [0.07, -5.14, 21.03], [0.18, -2.55, 21.95], [3.44, -8.09, 22.52], [-1.73, -6.59, 22.48], [-0.16, -4.53, 22.87], [-1.88, -3.59, 22.84], [1.68, -4.19, 6.52], [-1.68, -9.74, 6.96], [-3.36, -7.79, 7.1], [1.68, -6.05, 7.34], [3.36, -5.28, 8.05], [-1.68, -9.26, 8.92], [-3.37, -8.41, 9.6], [-1.68, -6.58, 9.81], [3.37, -4.77, 9.98], [1.68, -3.9, 10.6], [-3.37, -7.94, 11.56], [-1.68, -7.09, 12.22], [3.37, -5.27, 12.38], [1.68, -3.44, 12.55], [-1.68, -9.04, 13.21], [-1.68, -6.63, 14.16], [3.37, -5.77, 14.82], [1.68, -3.95, 14.98], [-1.68, -8.58, 15.15], [-3.37, -7.73, 15.81], [3.37, -5.31, 16.76], [1.68, -4.46, 17.42], [-1.68, -9.09, 17.59], [-3.37, -7.26, 17.75], [1.69, -6.44, 18.45], [1.79, -4.02, 19.41], [-1.72, -9.41, 19.91], [-3.31, -7.74, 20.03], [1.7, -6.18, 20.45], [3.4, -5.93, 21.6], [-1.7, -9.33, 21.91], [-3.21, -8.39, 22.88], [0.79, -6.45, 23.81], [3.48, -4.55, 23.02], [1.2, -3.61, 24.06], [-0.0, -10.64, 6.52], [1.68, -9.74, 6.96], [0.0, -7.79, 7.1], [-0.0, -12.51, 7.34], [-3.37, -5.28, 8.05], [1.68, -9.26, 8.92], [0.0, -8.41, 9.6], [1.68, -6.58, 9.81], [-3.37, -4.77, 9.98], [-0.0, -10.35, 10.6], [0.0, -7.94, 11.56], [1.68, -7.09, 12.22], [-3.37, -5.27, 12.38], [0.0, -9.9, 12.55], [1.68, -9.04, 13.21], [1.68, -6.63, 14.16], [-3.37, -5.77, 14.82], [0.0, -10.41, 14.98], [1.68, -8.58, 15.15], [0.0, -7.73, 15.81], [-3.37, -5.31, 16.76], [0.0, -10.91, 17.42], [1.68, -9.09, 17.59], [0.0, -7.26, 17.75], [0.01, -12.81, 18.38], [-0.13, -10.49, 19.46], [1.65, -9.57, 20.09], [-0.25, -7.79, 19.98], [-0.04, -12.43, 20.34], [-3.49, -5.05, 21.1], [1.6, -8.21, 21.67], [-0.11, -8.25, 22.67], [-4.23, -6.66, 23.73], [-3.29, -4.86, 23.1], [0.32, -10.04, 23.62], [0.99, -6.61, 39.61], [2.23, -8.22, 39.07], [3.52, -6.61, 38.23], [0.92, -8.23, 37.16], [-0.38, -6.61, 36.35], [3.43, -8.22, 35.52], [0.85, -6.62, 34.55], [-0.4, -1.76, 33.69], [3.39, -6.59, 32.84], [0.87, -8.21, 31.87], [2.13, -6.6, 31.02], [3.38, -8.22, 30.16], [0.92, -6.61, 29.2], [2.16, -8.21, 28.32], [3.46, -6.6, 27.55], [1.02, -8.22, 26.4], [-0.39, -6.64, 25.66], [3.5, -8.13, 24.82], [0.99, -3.38, 39.61], [2.23, -4.99, 39.07], [-1.53, -9.84, 38.23], [0.92, -5.0, 37.16], [-0.38, -3.38, 36.35], [3.43, -4.99, 35.52], [0.85, -3.39, 34.55], [-0.4, -11.44, 33.69], [-1.66, -9.82, 32.84], [0.87, -4.98, 31.87], [2.13, -3.37, 31.02], [3.38, -5.0, 30.16], [0.93, -3.38, 29.21], [2.17, -4.98, 28.34], [-1.59, -9.82, 27.49], [0.91, -5.0, 26.52], [-0.33, -3.3, 25.64], [3.4, -5.08, 24.92], [-4.06, -6.61, 39.61], [-2.82, -8.22, 39.07], [-1.53, -6.61, 38.23], [0.92, -1.77, 37.16], [4.66, -6.61, 36.35], [-1.62, -8.22, 35.52], [-4.2, -6.62, 34.55], [-0.4, -8.21, 33.69], [-1.66, -6.59, 32.84], [0.87, -1.75, 31.87], [-2.92, -6.6, 31.02], [-1.67, -8.22, 30.16], [-4.12, -6.61, 29.21], [-2.89, -8.22, 28.35], [-1.62, -6.62, 27.49], [0.93, -1.77, 26.49], [4.76, -6.65, 25.67], [-1.57, -8.24, 24.83], [0.99, -9.84, 39.61], [-2.82, -4.99, 39.07], [-1.53, -3.38, 38.23], [0.92, -11.46, 37.16], [-0.38, -9.84, 36.35], [-1.62, -4.99, 35.52], [0.85, -9.84, 34.55], [-0.4, -4.98, 33.69], [-1.66, -3.36, 32.84], [0.87, -11.44, 31.87], [2.13, -9.83, 31.02], [-1.67, -5.0, 30.16], [0.92, -9.82, 29.19], [-2.89, -4.99, 28.35], [-1.6, -3.39, 27.5], [0.88, -11.45, 26.54], [-0.31, -9.85, 25.59], [-1.64, -4.94, 25.0]], "largest_force_eV_per_A": 0.07}, "notes_on_the_results": {"warnings": ["The joined cell has rearranged, moving an atom of Mg in MgAl₂C₂ by 1.4 Å, and another search could end elsewhere."]}, "run_times": ["structure search with the learned potential PET-MAD and D3 (177 atoms): 457 s on 16 vCPUs (AMD EPYC).", "r²SCAN+rVV10 potentials and edges of a bulk crystal in our DFT code (5 atoms): 4 s on 16 vCPUs (AMD EPYC).", "HSE06 band edges of a bulk crystal in our DFT code (5 atoms): 6 s on 16 vCPUs (AMD EPYC).", "r²SCAN+rVV10 relaxation of a slab in our DFT code, 5 runs (72 to 177 atoms): 41 to 368 s each on 16 vCPUs (AMD EPYC, Intel Xeon).", "r²SCAN+rVV10 single point of a slab in our DFT code, 5 runs (72 to 177 atoms): 32 to 544 s each on 16 vCPUs (AMD EPYC, Intel Xeon)."]}